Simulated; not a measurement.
{"what": "One O atom of 25 eV hits bare Cu(111), along the normal, as an ion from a plasma would", "aimed_at": "a point 0.1 Å from the highest Cu atom", "series": "Other records change one of the energy, the projectile, the angle, the aim and the surface.", "method": "Born–Oppenheimer dynamics on r²SCAN forces from plane-wave PAW DFT in VASP, at a cutoff of 400 eV, with the PAW files Cu and O_GW_new, the Γ point, Gaussian smearing of 0.2 eV and no dipole correction. Our script moved the atoms by velocity Verlet, with a varying time step. The slab was relaxed in r²SCAN, to forces of 0.03 eV/Å, and starts at rest, with no thermal or zero-point motion. The O arrives as a neutral atom with 25 eV far from the surface, and stands for an ion that has been neutralised on its way in. It starts 1.0 Å beyond a bond's length, without spin, which the metal would soon quench, and at the speed that gives the total energy of the spin-polarised atom far away. The atoms at the slab's back are on weak springs, with friction and a mass of at least 16 daltons, so that they take up the shock as a deep solid would. Atoms over 5.2 Å to the side of the first contact have a weaker friction, which takes up what would have spread sideways, unless the projectile has touched them or they're off their sites. Spin-polarised states are tried as atoms come loose, but only for H and for those with two or more unpaired electrons when free, and not always for fast ones, which can be taken out from 1 Å beyond a bond's length. If a trial's state is lower, and the atom or group that gains the moment is loose, that gets the difference back as motion, having been pulled back by too high a state. Otherwise the difference is lost. Whatever comes clear of the slab is taken out of the cell, and its energy is corrected for the rest of its way by calculating it and the slab apart. The run ends 60 fs after the last atom had 1 eV or was on its way out, or at a limit of time or steps. It goes on for up to 510 fs after the hardest collision while a halogen, or a projectile heavier than He, is driven in and most of the energy is potential, since it may then rebound. If a bond has changed, an atom other than H is over 2 Å from its place, or the slab has gained or lost an atom, it's then relaxed with its back held, which is a sudden quench.", "surface": "The slab was cut from the bulk crystal, with 5 atomic layers. The lowest 2 are held at the bulk's places. For this impact it was repeated sideways, to 2.58 times the area. The cell is Cu₁₅₅, over 170 Å², and 8.2 Å thick. Here only 31 atoms count as its back, and the rest are free.", "known_errors": "This is one trajectory, and no yield or mean. The first collision changes smoothly with the aim and the energy, but what leaves and what damage stays can change wholly with a shift of a few tenths of an Å, as a real surface's vibrations would bring. The surface is undamaged, where one under a plasma is soon disordered. The electrons stay in their ground state, so an ion's neutralisation energy and any heating of the electrons are left out. The usual cells' sizes and frictions were tested with the learned potential NEP89 and a ZBL repulsion, on 780 impacts of Ar at 25 to 75 eV on 13 surfaces, against cells of about 800 to 1,500 atoms, which for the amorphous ones were wider but no deeper. The projectile's fate was the same in 97%, and the energy that it kept differed by a mean 0.4% of the impact's. Where either cell lost an atom off its top, both lost as many in about 70%. The counts of broken bonds differed by 28% of their mean. This sort of impact hasn't been checked against measurements.", "doubts": ["Some of these results are doubtful; see the notes after them."], "depths": "Depths count down from the host's top, which is the highest atom of its own elements in the slab at rest, outside any loose molecule, and are negative above that. Bonds are judged by distance.", "first_atoms_near_the_line_of_flight_in_r²SCAN": [{"atom": "Cu", "depth_Å": 0.0, "off_the_line_by_Å": 0.1, "bonded_to": "9 Cu", "its_shortest_bond_Å": 2.51, "Bader_charge_e": -0.03}, {"atom": "Cu", "depth_Å": 2.08, "off_the_line_by_Å": 1.36, "bonded_to": "12 Cu", "its_shortest_bond_Å": 2.52, "Bader_charge_e": 0.03}, {"atom": "Cu", "depth_Å": 2.08, "off_the_line_by_Å": 1.47, "bonded_to": "12 Cu", "its_shortest_bond_Å": 2.52, "Bader_charge_e": 0.03}, {"atom": "Cu", "depth_Å": 2.08, "off_the_line_by_Å": 1.53, "bonded_to": "12 Cu", "its_shortest_bond_Å": 2.51, "Bader_charge_e": 0.03}], "outcome_in_r²SCAN": "The O is reflected, and keeps 9.02 eV (36.1% of its energy). Nothing else leaves within 172 fs. No bond is left broken or new.", "the_trajectory_in_r²SCAN": {"fs": 172, "steps": 78, "the_projectile's_greatest_depth_Å": -1.01, "its_closest_approaches_Å": {"Cu": 1.05}, "what_came_clear": [{"what": "O", "through": "the top", "clear_after_fs": 25, "kinetic_energy_far_away_eV": 9.02, "degrees_from_the_normal": 21, "turned_by_degrees": 159, "cost_of_the_rest_of_its_way_when_taken_out_eV": 0.43}], "greatest_kinetic_energy_of_one_of_the_slab's_atoms_eV": {"Cu": {"in_the_trajectory": 16.33, "from_a_head-on_collision_of_two_free_atoms": 16.07}}, "where_the_energy_is_at_the_end_eV": {"the_motion_of_all_that_left": 9.02, "the_motion_of_all_that_stayed": 4.94, "potential_energy": 7.16, "taken_up_by_friction": 3.85, "lost_by_the_total's_error": 0.03}, "some_steps": {"columns": ["fs", "the projectile's depth, Å", "its kinetic energy, eV", "its nearest atom, Å", "the slab's kinetic energy, eV", "the potential energy, eV"], "rows": [[0.5, -2.91, 24.65, "Cu 2.91", 0.0, 0.35], [4.1, -2.28, 26.26, "Cu 2.28", 0.0, -1.33], [7.6, -1.65, 27.59, "Cu 1.65", 0.01, -2.82], [12.2, -1.01, 0.77, "Cu 1.05", 4.45, 19.91], [13.5, -1.04, 3.23, "Cu 1.15", 10.86, 10.69], [19.1, -1.63, 11.0, "Cu 2.15", 15.61, -1.57], [24.8, -2.22, 9.46, "Cu 2.99", 12.05, 3.58], [67.4, null, null, null, 7.31, 8.66], [153.7, null, null, null, 4.52, 8.06]]}}, "the_hardest_collision": {"about": "The step with the greatest force on the projectile, before anything had left. Its potential energy counts from the slab at rest and the projectile far away, and is a single point in each method on r²SCAN's structures. ", "fs": 12.2, "depth_Å": -1.01, "nearest_atom": "Cu", "distance_Å": 1.05, "r²SCAN_force_eV_per_Å": 129.1, "the_projectile's_kinetic_energy_eV": 0.77, "potential_energy_eV": {"r²SCAN": 19.91, "r²SCAN+rVV10": 19.8, "PBEsol": 18.81, "RPBE": 20.43}, "the_methods'_spread": "1.62 eV, which is 6% of the impact's energy"}, "starting_structure": {"about": "36 atoms at and beneath the first contact, relaxed in r²SCAN. All places are in Cartesian Å, with x and y from the aim, and z from the host's top. The line of flight crosses x = y = 0 at z = 0.00.", "cell": [[13.081, 5.035, 0.0], [-10.901, 8.811, 0.0], [0.0, 0.0, 22.2]], "atoms": ["Cu -0.09 -0.03 0.00", "Cu 2.09 1.22 0.00", "Cu 2.09 -1.29 0.00", "Cu -0.09 2.49 0.00", "Cu -0.09 -2.56 0.00", "Cu -2.28 1.22 0.00", "Cu -2.27 -1.29 0.00", "Cu 4.27 -0.04 0.00", "Cu 2.09 3.74 0.00", "Cu 2.09 -3.81 0.00", "Cu -2.27 3.74 0.00", "Cu -2.28 -3.81 0.00", "Cu -4.45 -0.04 0.00", "Cu 4.27 2.48 0.00", "Cu 4.28 -2.56 0.00", "Cu -0.09 5.00 0.00", "Cu -0.09 -5.07 0.00", "Cu -4.45 2.49 0.00", "Cu 1.36 -0.03 -2.08", "Cu -0.82 1.22 -2.08", "Cu -0.82 -1.29 -2.08", "Cu 1.36 2.49 -2.08", "Cu 1.37 -2.55 -2.08", "Cu -3.00 -0.03 -2.08", "Cu 3.55 1.23 -2.08", "Cu 3.54 -1.29 -2.08", "Cu -0.82 3.75 -2.08", "Cu -0.81 -3.81 -2.08", "Cu -3.00 2.49 -2.08", "Cu -3.00 -2.55 -2.08", "Cu 0.64 1.23 -4.15", "Cu 0.64 -1.29 -4.16", "Cu -1.54 -0.03 -4.16", "Cu 2.82 -0.04 -4.15", "Cu -1.55 2.49 -4.16", "Cu -1.55 -2.55 -4.15"]}, "notes_on_the_results": {"doubts": ["At its start the potential energy was already 0.51 eV (2% of the impact's energy) above that of the slab and the projectile apart, as it lacked its spin."]}, "run_times": ["r²SCAN relaxation in VASP (155 atoms): 2,697 s on 32 vCPUs (Intel Xeon).", "single points of a free atom or molecule in VASP, in several spin states (r²SCAN) (1 atoms): 85 s on 16 vCPUs (AMD EPYC).", "a leg of a r²SCAN trajectory in VASP, 2 runs (156 atoms): 5,196 to 12,522 s each on 32 vCPUs (AMD EPYC, Intel Xeon).", "single points in VASP (r²SCAN, r²SCAN+rVV10, PBEsol, RPBE), 2 runs (155 to 156 atoms): 807 to 1,386 s each on 32 vCPUs (AMD EPYC).", "single points of a free atom or molecule in VASP, in several spin states (r²SCAN, r²SCAN+rVV10, PBEsol, RPBE) (1 atoms): 234 s on 16 vCPUs (AMD EPYC).", "r²SCAN relaxation in VASP, after an impact (155 atoms): 4,406 s on 32 vCPUs (Intel Xeon).", "r²SCAN single point in VASP, with Bader's charges by critic2 (155 atoms): 992 s on 32 vCPUs (Intel Xeon)."]}